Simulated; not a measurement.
{"formula": "K2Ac2Zr3O10", "space_group": "I4/mmm", "property": "band gap", "method": {"name": "HSE06, without phonons or spin–orbit coupling, but for the values that name the coupling", "program": "dft", "known_error": "In our tests on crystals other than halides to which it gave 4 to 6 eV, HSE06 missed 14 measured band gaps by 0.4 eV on average, nearly always too narrow, and 28 edges of absorption by as much, either way."}, "notes": ["The change that spin–orbit coupling makes to the gap is from HSE06 made self-consistent with it.", "Coordinates of k are in the reciprocal axes of the conventional cell."], "values": {"band_gap_eV": 4.94, "gap_type": "indirect", "valence_top_at": "zone-boundary point k = (0.5, 0.5, 0)", "conduction_bottom_at": "Γ", "least_direct_gap_eV": 5.01, "least_direct_gap_at": "Γ", "band_gap_with_spin_orbit_eV": 4.94, "least_direct_gap_with_spin_orbit_eV": 4.98}, "structure": {"cell": {"a": 4.111, "c": 31.33}, "sites": [["K", "4e", 0, 0, 0.2876], ["Ac", "4e", 0, 0, 0.4271], ["Zr", "2a", 0, 0, 0], ["Zr", "4e", 0, 0, 0.1418], ["O", "4c", 0, 0.5, 0], ["O", "4e", 0, 0, 0.066], ["O", "4e", 0, 0, 0.2027], ["O", "8g", 0, 0.5, 0.1262]], "relaxed_in": "r²SCAN", "starting_structure": "a guess, made by putting other elements into another crystal's structure, and relaxing or resizing it with learned potentials"}, "ground_state": {"method": "r²SCAN", "program": "dft", "energy_above_hull_meV_per_atom": 0, "band_gap_eV": 3.92, "band_gap_with_spin_orbit_eV": 3.92, "magnetic_order": "none"}, "run_times": {"this_property": ["HSE06 single point with band energies, 2 runs (17 atoms, 25 k-points): 13 s (bands at 5 k-points) and 13 s (bands at 2 k-points) on 16 vCPUs (AMD EPYC).", "HSE06+SOC single point with band energies (17 atoms, 25 k-points, bands at 2 k-points): 10 min on 32 vCPUs (Intel Xeon).", "Together these used 5.6 vCPU-hours."]}}